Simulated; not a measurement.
{"series": "Adsorption of CF4 on the Cl-ended (100) faces of Si and Ge", "what_changes": "the share of Ge", "about": "These values are gathered from the members' own records, and the series may have further members that aren't given here. A pair of members is compared in the methods that have both. The methods disagree on it if two put it in opposite orders, each by more than any stated margin, and it's otherwise too close to tell if one is within that margin. Signs are counted likewise. A percentage is null where the mean size is within the margin. Agreement between methods doesn't show that they're right.", "quantities": [{"quantity": "adsorption energy, in eV", "methods_and_checks": ["Plane-wave PAW DFT, with one adsorbate in a periodic slab's cell. A learned potential proposed the poses, r²SCAN+rVV10 relaxed the best, and the other functionals took its lowest structure, which they relaxed again on metals and left as it was elsewhere, so another form may be lower in them. Each value is for the lowest structure found in which the adsorbate stays whole, counted from the clean slab and the free adsorbate, and is negative for binding. A member that reacted in every start, or in effect in its lowest structure, is missing. Reactions weren't searched for and no barrier was calculated, so a member with no remark on a lower product may be only metastable too. Members can also differ in their cell, as each one's coverage shows, and unlike surfaces in their slab's thickness and in how fully they're ended."], "members": [{"member": "Si(100)-(2×1), with one Cl on each dimer atom", "note": "0.8 per nm²; no bond to the surface; its class is unchecked against measurements", "r²SCAN+rVV10": -0.16, "rev-vdW-DF2": -0.11, "RPBE-D3": -0.08, "HSE06-D3": -0.1, "ωB97M-V": -0.14}, {"member": "Si₀.₅Ge₀.₅(100)-(2×1), with one Cl on each dimer atom", "note": "0.8 per nm²; no bond to the surface; its class is unchecked against measurements", "r²SCAN+rVV10": -0.16, "rev-vdW-DF2": -0.11, "RPBE-D3": -0.08, "HSE06-D3": -0.1, "ωB97M-V": -0.14}, {"member": "Ge(100)-(2×1), with one Cl on each dimer atom", "note": "0.8 per nm²; no bond to the surface; its class is unchecked against measurements", "r²SCAN+rVV10": -0.15, "rev-vdW-DF2": -0.1, "RPBE-D3": -0.08, "HSE06-D3": -0.1, "ωB97M-V": -0.14}], "agreement": {"margin": 0.05, "all methods": {"on_each_member's_sign": {"agree": 3, "disagree": 0}, "on_each_pair's_order": {"agree": 0, "disagree": 0, "too_close_to_tell": 3}}, "rev-vdW-DF2 against r²SCAN+rVV10": {"on_each_member's_sign": {"agree": 3, "disagree": 0}, "on_each_pair's_order": {"agree": 0, "disagree": 0, "too_close_to_tell": 3}, "mean_difference": 0.05, "mean_absolute_difference_as_percent_of_the_mean_size": 31.9, "mean_absolute_difference_in_changes_between_members_as_percent_of_their_mean_size": null}, "RPBE-D3 against r²SCAN+rVV10": {"on_each_member's_sign": {"agree": 3, "disagree": 0}, "on_each_pair's_order": {"agree": 0, "disagree": 0, "too_close_to_tell": 3}, "mean_difference": 0.0767, "mean_absolute_difference_as_percent_of_the_mean_size": 48.9, "mean_absolute_difference_in_changes_between_members_as_percent_of_their_mean_size": null}, "HSE06-D3 against r²SCAN+rVV10": {"on_each_member's_sign": {"agree": 3, "disagree": 0}, "on_each_pair's_order": {"agree": 0, "disagree": 0, "too_close_to_tell": 3}, "mean_difference": 0.0567, "mean_absolute_difference_as_percent_of_the_mean_size": 36.2, "mean_absolute_difference_in_changes_between_members_as_percent_of_their_mean_size": null}, "ωB97M-V against r²SCAN+rVV10": {"on_each_member's_sign": {"agree": 3, "disagree": 0}, "on_each_pair's_order": {"agree": 0, "disagree": 0, "too_close_to_tell": 3}, "mean_difference": 0.0167, "mean_absolute_difference_as_percent_of_the_mean_size": 10.6, "mean_absolute_difference_in_changes_between_members_as_percent_of_their_mean_size": null}}}]}